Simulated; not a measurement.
{"property": "nucleation of a metal on a surface: a small cluster, flat against heaped", "metal": "Ni", "atoms": 2, "substrate": "bare α-Al₂O₃(0001)", "series": ["Ni clusters on bare α-Al₂O₃(0001), by the number of atoms", "Clusters of 2 atoms on bare α-Al₂O₃(0001), by the metal", "Clusters of 2 Ni atoms, by the substrate"], "slab": "The slab was cut from the bulk crystal, with 4 Al–O₃–Al layers, of which the lowest is held. Its back is bare and relaxed. Its cell has 140 atoms.", "method": "Plane-wave PAW DFT, with a dipole correction, a 2×2 k-mesh and 0.03 eV of Gaussian smearing, from which the energies are extrapolated to none. r²SCAN+rVV10 (cutoff 570 eV) chose the structures. PBEsol (510 eV) and rev-vdW-DF2 (510 eV) relaxed those again wherever they give a value, with no wider search. All are on r²SCAN+rVV10's lattice. HSE06+D3(BJ) (510 eV) gives single points on r²SCAN+rVV10's structures. In the DFT code each final energy had a search for lower electronic states with collinear spins, which doesn't try every magnetic order. There is no spin–orbit, zero-point or thermal term, and no vibrations were calculated. The free atom is in each method's lowest state, which needn't be the real atom's.", "search": "The learned potentials PET-MAD-S v1.6.0 and PET-OMat-S v1.0.0 (with D3) and a third one relaxed 350 random, grown and altered starts, and any that split or came within 4.3 Å of its periodic image was dropped. r²SCAN+rVV10 at 450 eV on a 1×1 k-mesh shifted off Γ began to relax 14 of their low structures, and went on with 10, of which 2 had the full settings. A potential also chose some of the relaxations' steps, but every structure here ends on DFT's own forces (at most 0.06 eV/Å, or 0.08 in the other relaxed methods).", "definitions": "A cluster is heaped if an atom sits on top of others, or stands over 1.2 Å above one and clearly further from the slab, so an upright one counts. Any other is called flat, and can be tilted, puckered or even three-dimensional. Either may be a saddle. One under which a bond of the slab has parted counts apart, as reacted. Reactions, alloying and defects weren't searched for. But for their difference, the energies are of the lower of flat and heaped, and a positive binding is a gain.", "known_errors": "This method missed our own marks against measurements. In r²SCAN+rVV10, dimers' binding on metals had a median error of 47% (0.09 eV; always guessing the measured median gives 34%), too strong in 6 of 14, with the right sign in 10 of 11 changes over 0.1 eV. Lone atoms' binding, nearly all on metals, had a median error of 26% (0.53 eV; always guessing the measured median gives 15%), too strong in 21 of 26, with the right sign in 48 of 62 changes over 0.1 eV. Whether the flat cluster of six is the lower gave the observed wetting in 50 of 59 pairs, and wrongly said 'wets' in 9 and 'does not wet' in 0, while guessing that metals alone are wetted gets 50. No nitride, silica or passivated face was among these. A search of twice the effort from another seed, on 25 random pairs of this sort, ended over 0.1 eV lower for 8 of 129 structures and as much higher for 1 (by at most 1.2 eV, or 11% of that one's binding against free atoms). It found 6 forms that the first hadn't, and missed 3. With a denser mesh (and a metal one layer thicker) or a wider sheet, the binding per atom of 12 clusters of four against free atoms moved by at most 0.09 eV (2%). Heaped less flat moved by at most 0.11 eV (10% of its mean size), but for one case whose new search missed the lowest heap, by 2.0 eV.", "doubts": ["Some of these results are doubtful; see the notes after them."], "note": "Its flat form's atoms differ in height by 1.4 Å, so that form isn't a level layer.", "energies_eV": {"binding per atom, against lone adatoms": {"r²SCAN+rVV10": 0.67, "PBEsol": 1.05, "rev-vdW-DF2": 0.98, "HSE06+D3(BJ)": 0.55}, "binding of the last atom, against a lone adatom": {"r²SCAN+rVV10": 1.35, "PBEsol": 2.1, "rev-vdW-DF2": 1.97, "HSE06+D3(BJ)": 1.1}, "energy per atom over the bulk metal": {"r²SCAN+rVV10": 2.14, "PBEsol": 2.43, "rev-vdW-DF2": 2.12}, "binding per atom, against free atoms": {"r²SCAN+rVV10": 2.71, "PBEsol": 3.03, "rev-vdW-DF2": 2.75, "HSE06+D3(BJ)": 2.3}}, "agreement_on_the_sign": {"binding per atom, against lone adatoms": "all 4 methods agree"}, "forms_not_found": {"heaped": "Of the heaped structures that r²SCAN+rVV10 followed, 6 became flat."}, "structures_in_r²SCAN+rVV10": {"surface_cell_ang": [[12.58, 0.0], [-6.29, 10.89]], "flat": {"shape": "a line", "raised_atoms": 0, "distances_between_neighbours_ang": [2.19], "each_atom's_nearest_in_the_slab_ang": ["Al 2.38", "O 1.99, O 2.09, O 2.16"], "heights_over_the_clean_slab's_highest_atom_but_H_ang": [2.73, 1.28], "largest_move_of_a_slab_atom_but_H_ang": 0.52, "bader_charge_e": -0.02, "atoms'_Hirshfeld_moments_muB": [0.8, 1.2], "moment_of_the_cell_muB": 2.0, "highest_filled_and_lowest_empty_level_on_the_mesh_from_the_vacuum_eV": [-3.99, -2.64], "binding_within_the_cluster_lifted_off_and_frozen_eV": 2.06, "binding_of_that_frozen_cluster_to_the_slab_eV": 3.35, "distance_to_its_periodic_image_ang": 11.1, "atoms_from_its_middle_ang": ["Ni 0.81 0.11 0.73", "Ni -0.81 -0.11 -0.73"], "nearest_slab_atoms_ang": ["O 0.35 -0.61 -2.26", "O -1.30 1.32 -2.17", "O -2.20 -1.05 -2.09", "Al 1.64 0.40 -1.49", "Al -1.01 -0.11 -3.45", "Al -1.95 -2.73 -1.92", "O 1.38 1.99 -2.17"]}}, "states_in_HSE06+D3(BJ)": {"flat": {"moment_of_the_cell_muB": 2.0, "highest_filled_and_lowest_empty_level_on_the_mesh_from_the_vacuum_eV": [-4.38, -2.04]}, "clean slab": {"band_edges_from_the_vacuum_on_a_3x3_mesh_through_Gamma_eV": [-7.36, -1.19]}}, "lone_adatom": {"binding_against_the_free_atom_eV": {"r²SCAN+rVV10": 2.03, "PBEsol": 1.98, "rev-vdW-DF2": 1.77, "HSE06+D3(BJ)": 1.75}, "in_r²SCAN+rVV10": {"each_atom's_nearest_in_the_slab_ang": ["O 2.01, O 2.07"], "heights_over_the_clean_slab's_highest_atom_but_H_ang": [1.43], "largest_move_of_a_slab_atom_but_H_ang": 0.43, "bader_charge_e": 0.07, "atoms'_Hirshfeld_moments_muB": [1.7], "moment_of_the_cell_muB": 2.0, "highest_filled_and_lowest_empty_level_on_the_mesh_from_the_vacuum_eV": [-4.34, -2.8]}}, "free_atom's_unpaired_electrons": {"r²SCAN+rVV10": 2.0, "PBEsol": 2.0, "rev-vdW-DF2": 2.0, "HSE06+D3(BJ)": 2.0}, "bulk_metal_cohesive_energy_eV": {"r²SCAN+rVV10": 4.85, "PBEsol": 5.46, "rev-vdW-DF2": 4.88}, "clean_slab_in_r²SCAN+rVV10": {"band_edges_from_the_vacuum_on_a_3x3_mesh_through_Gamma_eV": [-6.64, -1.28]}, "notes_on_the_results": {"doubts": ["The program questioned the state or energy of the free atom in rev-vdW-DF2 (unconfirmed_state)."]}, "run_times": ["relaxations with a learned potential, and not DFT, 5 runs (141 to 142 atoms): 1 to 19 s each on one shared H100.", "search for a cluster's structures on the learned potential PET-MAD-S v1.6.0, 2 runs (141 to 142 atoms): 324 to 532 s each on 8 vCPUs (AMD EPYC, Intel Xeon).", "search for a cluster's structures on the learned potential PET-OMat-S v1.0.0, 2 runs (141 to 142 atoms): 186 to 690 s each on 8 vCPUs (AMD EPYC, Intel Xeon).", "r²SCAN+rVV10 points of a first look at a cluster, in the DFT code, 7 runs (141 to 142 atoms): 98 to 459 s each on 8 vCPUs (AMD EPYC, Intel Xeon).", "r²SCAN+rVV10 points of a first look at a cluster (first steps chosen on PET-MAD-S v1.6.0, corrected to them), in the DFT code, 4 runs (141 to 142 atoms): 147 to 555 s each on 8 vCPUs (AMD EPYC, Intel Xeon).", "r²SCAN+rVV10 points of a first look at a cluster (first steps chosen on PET-OMat-S v1.0.0, corrected to them), in the DFT code, 11 runs (141 to 142 atoms): 121 to 503 s each on 8 vCPUs (AMD EPYC, Intel Xeon).", "r²SCAN+rVV10 points that relax a cluster (first steps chosen on PET-OMat-S v1.0.0, corrected to them), in the DFT code, 10 runs (141 to 142 atoms): 126 to 2,132 s each on 8 vCPUs (AMD EPYC, Intel Xeon).", "r²SCAN+rVV10 points that relax a cluster, in the DFT code, 2 runs (141 to 142 atoms): 108 to 111 s each on 8 vCPUs (AMD EPYC).", "r²SCAN+rVV10 points that relax a cluster, with the search for lower states (first steps chosen on PET-OMat-S v1.0.0, corrected to them), in the DFT code, 2 runs (142 atoms): 1,348 to 2,056 s each on 16 vCPUs (AMD EPYC 9755, Intel Xeon).", "PBEsol points that relax a cluster, with the search for lower states (first steps chosen on PET-OMat-S v1.0.0, corrected to them), in the DFT code (142 atoms): 511 s on 16 vCPUs (Intel Xeon).", "rev-vdW-DF2 points that relax a cluster, with the search for lower states (first steps chosen on PET-OMat-S v1.0.0, corrected to them), in the DFT code (142 atoms): 1,004 s on 16 vCPUs (Intel Xeon).", "HSE06+D3(BJ) single point of a cluster on its slab, with the search for lower states, in the DFT code (142 atoms): 1,650 s on 32 vCPUs (AMD EPYC).", "r²SCAN+rVV10 single points of a cluster lifted off its slab, with the search for lower states, in the DFT code (2 atoms): 646 s on 8 vCPUs (Intel Xeon).", "r²SCAN+rVV10 relaxation of a clean slab (140 atoms): 141 s on 16 vCPUs (AMD EPYC).", "test of whether clusters break a slab's bonds, on the learned potential PET-MAD-S v1.6.0 (144 atoms): 317 s on 4 vCPUs (AMD EPYC).", "test of whether clusters break a slab's bonds, on the learned potential PET-OMat-S v1.0.0 (144 atoms): 255 s on 4 vCPUs (AMD EPYC).", "drawing of a cluster's random starts, 14 runs (141 to 146 atoms): 2 to 4 s each on 4 vCPUs (AMD EPYC, Intel Xeon).", "r²SCAN+rVV10 points that relax a cluster (first steps chosen on PET-MAD-S v1.6.0, corrected to them), in the DFT code, 2 runs (141 atoms): 110 to 200 s each on 8 vCPUs (AMD EPYC).", "r²SCAN+rVV10 points that relax a cluster, with the search for lower states, in the DFT code (141 atoms): 292 s on 16 vCPUs (AMD EPYC).", "PBEsol relaxation of a clean slab, 2 runs (140 atoms): 16 to 102 s each on 16 vCPUs (AMD EPYC).", "PBEsol points that relax a cluster, with the search for lower states, in the DFT code (141 atoms): 491 s on 16 vCPUs (Intel Xeon).", "rev-vdW-DF2 relaxation of a clean slab, 2 runs (140 atoms): 31 to 101 s each on 16 vCPUs (AMD EPYC).", "rev-vdW-DF2 points that relax a cluster, with the search for lower states, in the DFT code (141 atoms): 348 s on 16 vCPUs (AMD EPYC).", "HSE06+D3(BJ) single point of a cluster on its slab, with the search for lower states, in the DFT code (141 atoms): 51 s on one H200.", "r²SCAN+rVV10 single point of a clean slab, with the search for lower states, in the DFT code (140 atoms): 116 s on 16 vCPUs (AMD EPYC).", "r²SCAN+rVV10 states of a free atom in the DFT code (1 atoms): 123 s on 8 vCPUs (AMD EPYC).", "r²SCAN+rVV10 relaxation of a bulk metal in the DFT code (1 atoms): 11 s on 8 vCPUs (AMD EPYC).", "r²SCAN+rVV10 single point of a clean slab, for its band edges, in the DFT code (140 atoms): 9 s on one H200.", "PBEsol single point of a clean slab, with the search for lower states, in the DFT code (140 atoms): 68 s on 16 vCPUs (AMD EPYC).", "PBEsol states of a free atom in the DFT code (1 atoms): 27 s on 8 vCPUs (AMD EPYC).", "PBEsol relaxation of a bulk metal in the DFT code (1 atoms): 9 s on 8 vCPUs (AMD EPYC).", "rev-vdW-DF2 single point of a clean slab, with the search for lower states, in the DFT code (140 atoms): 81 s on 16 vCPUs (AMD EPYC).", "rev-vdW-DF2 states of a free atom in the DFT code (1 atoms): 324 s on 8 vCPUs (AMD EPYC).", "rev-vdW-DF2 relaxation of a bulk metal in the DFT code (1 atoms): 10 s on 8 vCPUs (AMD EPYC).", "HSE06+D3(BJ) single point of a clean slab, with the search for lower states, in the DFT code (140 atoms): 42 s on one H200.", "HSE06+D3(BJ) states of a free atom in the DFT code (1 atoms): 253 s on 8 vCPUs (AMD EPYC).", "HSE06+D3(BJ) single point of a clean slab, for its band edges, in the DFT code (140 atoms): 13 s on one H200."]}